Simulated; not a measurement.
{"material": "I4/mmm K₂HgO₂(001) on C2/c SrAl₄O₇(110)", "family": "junctions of semiconductors and insulators", "design": {"substrate": "SrAl4O7", "film": "K2HgO2", "fit": 1}, "method": "One abrupt interface between two stoichiometric slabs in vacuum, at 0 K, with the film strained to the substrate. Indices are on the axes of each space group's standard setting. Each crystal was relaxed beforehand in r²SCAN+rVV10 in VASP. The learned potential PET-MAD ranked its faces and endings, and with D3 chose the arrangement, and but for magnetic metals and some other magnets set the film's thinning and inner displacements and each slab's far face, which DFT holds as they are. r²SCAN+rVV10 in our DFT code (PAW, 480 eV, dipole correction) relaxed up to 6 Å on each side of the interface, and the same atoms of each slab alone, for up to three pairs of endings. The values are those of the pair with the highest work of separation less the cost of its two cuts, which is the potential's less what the bare slabs gain in DFT. Band edges are those of the unstrained bulk crystals in HSE06, plus any spin–orbit shift from r²SCAN in VASP, lined up by the atoms' potentials in each slab's middle, and followed to the interface along any field there.", "check_against_measurements": {"summary": "The valence offsets were compared with published measurements on 103 pairs, whatever face was measured, and the conduction offsets on 40, many of them derived from measured gaps. They were 0.91 and 0.93 eV off (root mean square). Half of the valence offsets were within 0.38 eV, but 19 missed by over 1 eV, and the worst by 3.9 eV. Sorted afterwards, those with a face that is said to be made neutral by a partly filled plane, or with a warning of a field, did no better than predicting no change, and those with a gap of over 6 eV were about 1.2 eV off. The work and the dipole are unchecked. About a fifth of the library was added after this comparison: most of its magnets, ordered alloys and semimetals, every crystal of over 24 atoms, and those with Pr, Nd or a noble gas.", "properties": {"valence offset": {"bar": "missed, with a mean error in a change of 0.92 eV, against a bar of 0.35 and 1.76 for predicting no change", "least_change_taken_as_resolved": "0.95 eV"}, "conduction offset": {"bar": "missed, with a mean error in a change of 0.70 eV, against a bar of 0.35 and 1.42 for predicting no change", "least_change_taken_as_resolved": "0.95 eV"}}}, "known_limit": "Our DFT code often warns that a k-mesh, which is shifted off Γ, lacks the crystal's symmetry. For 107 bulk crystals with that warning, the HSE06 gaps were within 0.1 eV of VASP's. Its effect on the slabs is untested.", "warnings": ["Nothing tests how far the two crystals would react in time, or whether this interface could be grown. Other faces, endings or oxygen contents can give very different values."], "substrate": {"formula": "SrAl4O7", "space_group": "C2/c", "lattice_lengths_A": [13.008, 9.011, 5.534], "face": "(110)", "cells_in_the_ending": 1, "outer_planes_before_relaxing": "AlO, O₂ at 0.5 Å, Sr at 0.8 Å, AlO at 1.3 Å", "on_the_relaxed_bare_face": "each element's outermost atom lies at a depth of 0.0 Å for O, 0.5 Å for Al and 0.8 Å for Sr", "hse06_gap_eV": 5.59, "r2scan_rvv10_gap_without_spin_orbit_coupling_eV": 4.42, "spin_orbit_coupling_included": true, "bare_ionisation_energy_eV": 6.87, "bare_electron_affinity_eV": 1.28}, "film": {"formula": "K2HgO2", "space_group": "I4/mmm", "lattice_lengths_A": [3.856, 3.856, 13.988], "face": "(001)", "cells_in_the_ending": 1, "outer_planes_before_relaxing": "K, O at 0.4 Å, Hg at 2.4 Å", "on_the_relaxed_bare_face": "each element's outermost atom lies at a depth of 0.0 Å for K, 0.4 Å for O and 2.4 Å for Hg", "note": "The lattice lengths are the unstrained crystal's, and the bare levels the strained film's.", "hse06_gap_eV": 3.29, "r2scan_rvv10_gap_without_spin_orbit_coupling_eV": 2.36, "spin_orbit_coupling_included": true, "bare_ionisation_energy_eV": 3.61, "bare_electron_affinity_eV": 0.32}, "fit": "6 cells of K₂HgO₂(001) on 2 of SrAl₄O₇(110), with [210] along [1-12], in 85.3 Å² and 234 atoms; the film is strained by −0.1% and −4.3% in the plane and +1.1% along its normal", "values": {"valence_offset_eV": 0.68, "conduction_offset_eV": -1.62, "work_of_separation_J_per_m2": 1.22, "shortest_distance_across_A": 1.76, "interface_dipole_eV": -2.57, "alignment": "straddling (type I), with the lower conduction edge in K₂HgO₂ and the higher valence edge in K₂HgO₂"}, "standard_errors": {}, "definitions": {"valence_offset_eV": "The film's valence edge less the substrate's.", "conduction_offset_eV": "The film's conduction edge less the substrate's.", "work_of_separation_J_per_m2": "The energy to part the interface into two relaxed slabs, with the film still strained.", "shortest_distance_across_A": "The shortest distance between an atom of the substrate and one of the film.", "interface_dipole_eV": "How far joining raises the film's levels against the substrate's, from where a common vacuum level puts them."}, "search": ["the learned potential PET-MAD, with D3's dispersion, relaxed 32 placings, and has a work of separation of 1.28 J/m² for this one", "SrAl₄O₇ ends, before relaxing and in one cell of its face, in AlO, O₂ at 0.5 Å, Sr at 0.8 Å, AlO at 1.3 Å", "K₂HgO₂ ends, before relaxing and in one cell of its face, in K, O at 0.4 Å, Hg at 2.4 Å"], "other_endings": [], "bonding": "shortest distance across 1.76 Å (O–Al, the film's atom first); contacts within 1.17 times their covalent radii and 0.7 Å of both atoms' shortest: O–Al 2.3 per nm² at 1.76–1.78 Å, K–O 8.2 per nm² at 2.44–2.86 Å", "structure": {"cell_A": [[3.733, 7.704, 0.0], [-7.335, 7.704, 0.0], [0.0, 0.0, 56.0]], "symbols": "O Al O O Sr O Al Al O O Al O O Al O O Al Al O Sr O O Al O O Al O O Sr O Al Al O O Al O O Al O O Al Al O Sr O O Al O O Al O O Sr O Al Al O O Al O O Al O O Al Al O Sr O O Al O O Al O O Sr O Al Al O O Al O O Al O O Al Al O Sr O O Al O O Al O O Sr O Al Al O O Al O O Al O O Al Al O Sr O O Al O O Al O O Sr O Al Al O O Al O O Al O O Al Al O Sr O O Al O K O Hg O K K O Hg O K K O Hg O K K O Hg O K K O Hg O K K O Hg O K K O Hg O K K O Hg O K K O Hg O K K O Hg O K K O Hg O K K O Hg O K K O Hg O K K O Hg O K K O Hg O K K O Hg O K K O Hg O K K O Hg O K", "substrate_atoms": 144, "positions_from_the_learned_potential_A": [[-4.32, 13.74, 7.13], [-1.08, 5.31, 7.58], [-4.93, 9.68, 7.64], [0.19, 6.39, 7.78], [-6.88, 8.52, 7.89], [-2.83, 11.54, 8.45], [1.8, 6.12, 8.39], [-4.47, 10.73, 8.87], [1.73, 4.46, 9.14], [2.42, 7.38, 9.41], [0.19, 3.79, 9.81], [0.52, 2.11, 10.07], [-4.03, 10.1, 10.46], [-3.67, 8.4, 10.68], [-0.35, 4.8, 11.07], [-5.25, 7.73, 11.23], [-6.43, 9.02, 11.57], [0.19, 6.13, 12.03], [-2.49, 8.3, 12.04], [-4.02, 11.57, 12.51], [1.76, 5.87, 12.75], [-5.89, 9.94, 12.92], [2.96, 7.03, 13.31], [-1.0, 6.28, 13.32], [-0.67, 3.46, 14.49], [0.91, 2.7, 14.5], [2.42, 7.5, 14.88], [-5.24, 11.57, 15.05], [0.55, 5.87, 15.29], [-6.52, 9.14, 15.76], [-3.66, 11.32, 15.77], [-2.58, 8.42, 16.23], [-3.75, 9.73, 16.57], [-3.12, 12.67, 16.71], [-5.34, 9.05, 17.1], [0.55, 7.37, 17.37], [3.32, 7.64, 17.74], [-3.66, 13.66, 18.01], [-5.89, 10.04, 18.4], [2.08, 5.28, 18.54], [0.91, 6.58, 18.88], [-5.34, 11.39, 19.34], [-0.68, 5.87, 19.36], [-2.22, 9.14, 19.82], [-3.77, 11.14, 20.06], [1.45, 7.5, 20.23], [-0.78, 4.6, 20.62], [0.8, 3.84, 20.63], [-6.2, 8.73, 21.8], [-4.63, 7.97, 21.81], [-3.12, 12.77, 22.19], [-3.43, 9.14, 22.36], [-4.99, 11.14, 22.6], [0.85, 6.73, 23.08], [-0.05, 1.2, 23.1], [-0.72, 5.96, 23.51], [-3.68, 15.01, 23.93], [0.48, 2.49, 24.12], [2.02, 6.64, 24.45], [2.38, 4.95, 24.65], [-0.33, 5.18, 25.0], [-0.08, 3.51, 25.43], [1.6, 7.65, 25.77], [-3.51, 10.62, 25.86], [-4.63, 12.0, 26.25], [-3.66, 8.99, 26.57], [1.11, 3.53, 26.8], [-0.78, 7.0, 26.63], [-0.31, 1.24, 27.66], [-3.96, 13.03, 27.41], [-6.25, 9.94, 28.05], [-4.96, 8.87, 27.69], [-2.52, 6.04, 7.13], [-2.88, 13.02, 7.58], [0.61, 9.68, 7.64], [-5.34, 6.39, 7.78], [-1.35, 8.52, 7.89], [-1.03, 3.84, 8.45], [-3.74, 6.12, 8.39], [-2.67, 3.03, 8.87], [-3.8, 4.46, 9.14], [-3.11, 7.38, 9.41], [-1.61, 11.49, 9.81], [-1.28, 9.82, 10.07], [-2.23, 2.39, 10.46], [1.87, 8.4, 10.68], [-2.15, 12.51, 11.07], [0.28, 7.73, 11.23], [-0.9, 9.02, 11.57], [-5.34, 6.13, 12.03], [3.05, 8.3, 12.04], [-2.22, 3.87, 12.51], [-3.77, 5.87, 12.75], [-0.35, 9.94, 12.92], [-2.58, 7.03, 13.31], [-2.8, 13.98, 13.32], [-2.47, 11.16, 14.49], [-0.89, 10.41, 14.5], [-3.12, 7.5, 14.88], [-3.43, 3.87, 15.05], [-4.99, 5.87, 15.29], [-0.99, 9.14, 15.76], [-1.86, 3.62, 15.77], [2.96, 8.42, 16.23], [1.78, 9.73, 16.57], [-1.32, 4.96, 16.71], [0.19, 9.05, 17.1], [-4.99, 7.37, 17.37], [-2.22, 7.64, 17.74], [-1.86, 5.96, 18.01], [-0.35, 10.04, 18.4], [-3.45, 5.28, 18.54], [-4.63, 6.58, 18.88], [0.19, 11.39, 19.34], [-2.48, 13.57, 19.36], [-0.42, 1.43, 19.82], [-1.97, 3.44, 20.06], [-4.09, 7.5, 20.23], [-2.58, 12.3, 20.62], [-1.0, 11.55, 20.63], [-0.67, 8.73, 21.8], [0.91, 7.97, 21.81], [-1.32, 5.07, 22.19], [2.1, 9.14, 22.36], [-3.18, 3.44, 22.6], [-4.67, 6.65, 22.99], [-1.86, 8.89, 23.1], [-2.54, 13.68, 23.5], [-1.89, 7.27, 23.91], [-1.32, 10.18, 24.12], [-3.52, 6.56, 24.36], [-3.13, 4.9, 24.68], [-2.11, 12.91, 24.97], [-1.87, 11.24, 25.39], [-4.05, 7.65, 25.55], [-1.69, 2.88, 25.97], [-2.82, 4.26, 26.29], [1.88, 9.02, 26.84], [-0.72, 11.25, 26.8], [-6.33, 7.02, 26.61], [-2.15, 8.83, 27.41], [-2.14, 5.27, 27.48], [-0.96, 9.94, 28.02], [0.49, 8.98, 27.88], [-3.63, 12.27, 48.87], [1.88, 6.49, 48.41], [-1.8, 10.34, 46.43], [-1.8, 10.34, 44.46], [-3.63, 12.27, 44.04], [-1.8, 10.34, 41.8], [-3.63, 12.27, 41.37], [-3.63, 12.27, 39.39], [-3.63, 12.27, 37.4], [-1.8, 10.34, 36.97], [-3.63, 12.27, 34.73], [1.89, 6.48, 34.5], [-1.55, 10.43, 31.69], [-1.46, 10.45, 29.65], [-3.66, 12.27, 29.71], [-0.0, 0.71, 48.87], [-1.83, 2.64, 48.41], [-5.51, 6.49, 46.43], [-5.52, 6.49, 44.46], [-0.01, 0.71, 44.04], [-5.51, 6.49, 41.8], [-0.01, 0.71, 41.37], [-0.01, 0.71, 39.39], [-0.01, 0.71, 37.4], [-5.51, 6.49, 36.97], [-0.01, 0.71, 34.73], [-1.84, 2.65, 34.49], [-5.51, 6.48, 32.42], [-5.55, 6.5, 30.46], [3.38, 8.03, 30.07], [0.02, 4.57, 48.87], [-1.81, 6.49, 48.41], [-5.48, 10.34, 46.43], [-5.49, 10.34, 44.46], [0.01, 4.56, 44.04], [-5.49, 10.34, 41.8], [0.01, 4.56, 41.37], [0.01, 4.56, 39.39], [0.01, 4.56, 37.4], [-5.49, 10.34, 36.97], [0.01, 4.56, 34.73], [-1.84, 6.49, 34.47], [-5.82, 10.42, 31.74], [-6.0, 10.41, 29.72], [-0.38, 4.74, 29.51], [0.04, 8.42, 48.87], [-1.79, 10.34, 48.41], [1.87, 6.49, 46.43], [1.86, 6.49, 44.46], [0.03, 8.42, 44.04], [1.87, 6.49, 41.8], [0.03, 8.42, 41.37], [0.03, 8.42, 39.39], [0.03, 8.42, 37.4], [1.87, 6.49, 36.97], [0.03, 8.42, 34.73], [-1.74, 10.36, 33.63], [1.82, 6.26, 32.55], [1.73, 6.03, 30.62], [0.31, 8.21, 30.29], [-3.67, 4.57, 48.87], [-5.5, 6.49, 48.41], [-1.84, 2.64, 46.43], [-1.85, 2.64, 44.46], [-3.68, 4.56, 44.04], [-1.84, 2.64, 41.8], [-3.68, 4.56, 41.37], [-3.68, 4.56, 39.39], [-3.68, 4.56, 37.4], [-1.84, 2.64, 36.97], [-3.68, 4.56, 34.73], [-5.5, 6.49, 34.4], [-1.85, 2.73, 32.52], [-1.91, 2.73, 30.58], [-3.52, 4.93, 29.63], [-3.65, 8.42, 48.87], [-5.48, 10.34, 48.41], [-1.82, 6.49, 46.43], [-1.83, 6.49, 44.46], [-3.66, 8.42, 44.04], [-1.82, 6.49, 41.8], [-3.66, 8.42, 41.37], [-3.66, 8.42, 39.39], [-3.66, 8.42, 37.4], [-1.82, 6.49, 36.97], [-3.66, 8.42, 34.73], [-5.54, 10.39, 33.68], [-1.83, 6.55, 32.5], [-1.8, 6.73, 30.56], [-3.64, 8.34, 29.81]], "relaxed_positions_A": [[-4.32, 13.74, 7.13], [-1.08, 5.31, 7.58], [-4.93, 9.68, 7.64], [0.19, 6.39, 7.78], [-6.88, 8.52, 7.89], [-2.83, 11.54, 8.45], [1.8, 6.12, 8.39], [-4.47, 10.73, 8.87], [1.73, 4.46, 9.14], [2.42, 7.38, 9.41], [0.19, 3.79, 9.81], [0.52, 2.11, 10.07], [-4.03, 10.1, 10.46], [-3.67, 8.4, 10.68], [-0.35, 4.8, 11.07], [-5.25, 7.73, 11.23], [-6.43, 9.02, 11.57], [0.19, 6.13, 12.03], [-2.49, 8.3, 12.04], [-4.02, 11.57, 12.51], [1.76, 5.87, 12.75], [-5.89, 9.94, 12.92], [2.96, 7.03, 13.31], [-1.0, 6.28, 13.32], [-0.67, 3.46, 14.49], [0.91, 2.7, 14.5], [2.42, 7.5, 14.88], [-5.24, 11.57, 15.05], [0.55, 5.87, 15.29], [-6.52, 9.14, 15.76], [-3.66, 11.32, 15.77], [-2.58, 8.42, 16.23], [-3.75, 9.73, 16.57], [-3.12, 12.67, 16.71], [-5.34, 9.05, 17.1], [0.55, 7.37, 17.37], [3.32, 7.64, 17.74], [-3.66, 13.66, 18.01], [-5.89, 10.04, 18.4], [2.08, 5.28, 18.54], [0.91, 6.58, 18.88], [-5.34, 11.39, 19.34], [-0.68, 5.87, 19.36], [-2.22, 9.14, 19.82], [-3.77, 11.14, 20.06], [1.45, 7.5, 20.23], [-0.78, 4.6, 20.62], [0.8, 3.84, 20.63], [-6.2, 8.73, 21.8], [-4.63, 7.97, 21.81], [-3.12, 12.77, 22.19], [-3.43, 9.14, 22.36], [-4.99, 11.14, 22.6], [0.85, 6.73, 23.08], [-0.06, 1.2, 23.1], [-0.72, 5.96, 23.51], [-3.68, 15.01, 23.93], [0.48, 2.49, 24.12], [2.03, 6.64, 24.44], [2.38, 4.96, 24.65], [-0.34, 5.18, 25.0], [-0.08, 3.51, 25.42], [1.59, 7.66, 25.76], [-3.51, 10.63, 25.87], [-4.63, 12.01, 26.25], [-3.66, 8.99, 26.56], [1.11, 3.53, 26.79], [-0.76, 6.98, 26.65], [-0.31, 1.24, 27.66], [-3.99, 13.05, 27.42], [-6.25, 9.94, 28.05], [-4.95, 8.87, 27.69], [-2.52, 6.04, 7.13], [-2.88, 13.02, 7.58], [0.61, 9.68, 7.64], [-5.34, 6.39, 7.78], [-1.35, 8.52, 7.89], [-1.03, 3.84, 8.45], [-3.74, 6.12, 8.39], [-2.67, 3.03, 8.87], [-3.8, 4.46, 9.14], [-3.11, 7.38, 9.41], [-1.61, 11.49, 9.81], [-1.28, 9.82, 10.07], [-2.23, 2.39, 10.46], [1.87, 8.4, 10.68], [-2.15, 12.51, 11.07], [0.28, 7.73, 11.23], [-0.9, 9.02, 11.57], [-5.34, 6.13, 12.03], [3.05, 8.3, 12.04], [-2.22, 3.87, 12.51], [-3.77, 5.87, 12.75], [-0.35, 9.94, 12.92], [-2.58, 7.03, 13.31], [-2.8, 13.98, 13.32], [-2.47, 11.16, 14.49], [-0.89, 10.41, 14.5], [-3.12, 7.5, 14.88], [-3.43, 3.87, 15.05], [-4.99, 5.87, 15.29], [-0.99, 9.14, 15.76], [-1.86, 3.62, 15.77], [2.96, 8.42, 16.23], [1.78, 9.73, 16.57], [-1.32, 4.96, 16.71], [0.19, 9.05, 17.1], [-4.99, 7.37, 17.37], [-2.22, 7.64, 17.74], [-1.86, 5.96, 18.01], [-0.35, 10.04, 18.4], [-3.45, 5.28, 18.54], [-4.63, 6.58, 18.88], [0.19, 11.39, 19.34], [-2.48, 13.57, 19.36], [-0.42, 1.43, 19.82], [-1.97, 3.44, 20.06], [-4.09, 7.5, 20.23], [-2.58, 12.3, 20.62], [-1.0, 11.55, 20.63], [-0.67, 8.73, 21.8], [0.91, 7.97, 21.81], [-1.32, 5.07, 22.19], [2.1, 9.14, 22.36], [-3.18, 3.44, 22.6], [-4.67, 6.65, 22.99], [-1.86, 8.89, 23.1], [-2.54, 13.68, 23.5], [-1.89, 7.27, 23.91], [-1.32, 10.18, 24.12], [-3.52, 6.56, 24.35], [-3.14, 4.9, 24.68], [-2.12, 12.91, 24.97], [-1.87, 11.25, 25.38], [-4.06, 7.66, 25.54], [-1.69, 2.89, 25.97], [-2.82, 4.26, 26.29], [1.89, 9.02, 26.83], [-0.73, 11.24, 26.79], [-6.33, 7.02, 26.61], [-2.15, 8.82, 27.4], [-2.16, 5.27, 27.49], [-0.96, 9.94, 28.02], [0.5, 8.99, 27.88], [-3.63, 12.27, 48.86], [1.87, 6.49, 48.39], [-1.8, 10.34, 46.42], [-1.81, 10.34, 44.45], [-3.64, 12.27, 44.03], [-1.81, 10.34, 41.79], [-3.64, 12.27, 41.36], [-3.64, 12.27, 39.37], [-3.64, 12.27, 37.39], [-1.81, 10.34, 36.96], [-3.64, 12.27, 34.72], [1.89, 6.48, 34.49], [-1.56, 10.42, 31.69], [-1.47, 10.43, 29.65], [-3.67, 12.25, 29.7], [-0.01, 0.71, 48.86], [-1.84, 2.64, 48.39], [-5.51, 6.49, 46.42], [-5.52, 6.49, 44.45], [-0.02, 0.71, 44.03], [-5.52, 6.49, 41.79], [-0.02, 0.71, 41.36], [-0.02, 0.71, 39.37], [-0.02, 0.71, 37.39], [-5.52, 6.49, 36.96], [-0.02, 0.71, 34.72], [-1.84, 2.65, 34.5], [-5.52, 6.48, 32.42], [-5.56, 6.49, 30.46], [3.38, 8.02, 30.05], [0.01, 4.57, 48.86], [-1.82, 6.49, 48.39], [-5.49, 10.34, 46.42], [-5.5, 10.34, 44.45], [0.0, 4.56, 44.03], [-5.5, 10.34, 41.79], [0.0, 4.56, 41.36], [0.0, 4.56, 39.37], [0.01, 4.56, 37.39], [-5.5, 10.34, 36.96], [0.0, 4.56, 34.72], [-1.85, 6.49, 34.46], [-5.82, 10.41, 31.74], [-6.0, 10.41, 29.73], [-0.4, 4.72, 29.52], [0.03, 8.42, 48.86], [-1.8, 10.34, 48.39], [1.86, 6.49, 46.42], [1.86, 6.49, 44.45], [0.03, 8.42, 44.03], [1.86, 6.49, 41.79], [0.03, 8.42, 41.36], [0.03, 8.42, 39.37], [0.03, 8.42, 37.39], [1.86, 6.49, 36.96], [0.03, 8.42, 34.72], [-1.74, 10.37, 33.64], [1.81, 6.25, 32.54], [1.72, 6.02, 30.62], [0.31, 8.2, 30.28], [-3.68, 4.57, 48.86], [-5.51, 6.49, 48.39], [-1.85, 2.64, 46.42], [-1.85, 2.64, 44.45], [-3.68, 4.56, 44.03], [-1.85, 2.64, 41.79], [-3.68, 4.56, 41.36], [-3.68, 4.56, 39.37], [-3.68, 4.56, 37.39], [-1.85, 2.64, 36.96], [-3.68, 4.56, 34.72], [-5.51, 6.49, 34.4], [-1.86, 2.71, 32.52], [-1.92, 2.72, 30.59], [-3.54, 4.92, 29.63], [-3.65, 8.42, 48.86], [-5.49, 10.34, 48.39], [-1.82, 6.49, 46.42], [-1.83, 6.49, 44.45], [-3.66, 8.42, 44.03], [-1.83, 6.49, 41.79], [-3.66, 8.42, 41.36], [-3.66, 8.42, 39.37], [-3.66, 8.42, 37.39], [-1.83, 6.49, 36.96], [-3.66, 8.42, 34.72], [-5.56, 10.4, 33.69], [-1.83, 6.56, 32.5], [-1.8, 6.72, 30.56], [-3.64, 8.33, 29.79]], "largest_force_eV_per_A": 0.044}, "run_times": ["structure search with the learned potential PET-MAD and D3 (234 atoms): 662 s on 16 vCPUs (AMD EPYC).", "r²SCAN+rVV10 potentials and edges of a bulk crystal in our DFT code, 2 runs (5 to 24 atoms): 6 to 7 s each on 16 vCPUs (AMD EPYC).", "HSE06 band edges of a bulk crystal in our DFT code, 2 runs (5 to 24 atoms): 10 to 15 s each on 16 vCPUs (AMD EPYC).", "r²SCAN+rVV10 relaxation of a slab in our DFT code, 3 runs (90 to 234 atoms): 95 to 303 s each on 16 vCPUs (Intel Xeon).", "r²SCAN+rVV10 single point of a slab in our DFT code, 3 runs (90 to 234 atoms): 54 to 287 s each on 16 vCPUs (AMD EPYC)."]}